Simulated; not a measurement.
{"reaction": "Ta(CH3O)5 + SiH4 → Ta(CH3O)4(SiH3) + CH3OH", "what": "Silylation in the gas: the SiH3 of SiH4 takes the place of CH3O on Ta, and that leaves with its H.", "about": "One reaction of two uncharged molecules in the gas. The first is a precursor for atomic layer or chemical vapour deposition, a fragment of one or the product of its earlier exchanges, and the other a co-reactant, etchant, by-product or radical that it may meet. Such reactions run where doses overlap, and are only analogues of those on a surface. The reaction was listed by rule, so the same pair may react faster in another way, and its molecules may never have been made. Each is taken as a monomer, though some, such as BH3 and many of Al's, dimerise. Formulas show which atoms are joined, and no multiple bonds.", "method": {"program": "PySCF 2.15.1, in Gaussian basis sets with density fitting. Elements beyond Kr have scalar-relativistic core potentials, and lighter ones no relativity.", "search": "The learned potential OrbMol-v2 searched each molecule's shapes, conformers and spins. It sought the path from random guesses with the bonds half made, and by drawing the free molecules together, and followed each saddle down on both sides. Isomers of one complex are taken to interconvert freely.", "structures": "The lowest few forms of each molecule and the lowest path's saddles were relaxed in ωB97X-D3(BJ), in def2-TZVP with def2-SVP on C and H. So were that path's intermediates, and the reactants' complex and the deepest one where the potential binds them by over 34 kJ/mol, in one whole spin. That functional also gave the harmonic vibrations (by finite differences), the dipoles, the Mayer bond orders and the Hirshfeld charges, whose free atoms are spherical, spin-restricted Hartree–Fock ones.", "energies": "Single points on those structures in def2-TZVPD, with no counterpoise correction. ωB97M-V is the main method, and each molecule has the spin that is lowest in it. Open shells are unrestricted, and so is a singlet saddle, pair's complex or molecule with a partly filled d shell, where ωB97X-D3(BJ) finds that lower. Those states were tested for stability only in that functional, from which the others start. The d⁰ molecules of Cr, Ru and Os were tested too, unless a doubt says otherwise, but are taken as open shells only where all four functionals prefer that by 8 kJ/mol or more, since exact exchange favours it. Other singlet molecules are restricted and untested. r²SCAN has no exact exchange, and usually puts barriers too low. Spin–orbit coupling is left out, but for the levels of free O, OH and halogen atoms, which are from separate first-order PBE0 runs in our DFT code.", "thermal_terms": "Ideal gases at 1 bar, of rigid rotors with unscaled harmonic vibrations, each in one conformer. The entropy of modes under about 100 cm⁻¹ is damped by Grimme's formula. All the methods share these terms.", "rates": "Transition-state theory from the free reactants over each saddle, with Eckart's tunnelling. That is in series with their meeting, as hard spheres 5 Å across, and with the products' parting, by detailed balance with such a meeting (or for a single product, with its falling apart at kT/h). They're forward rates, in the limit of high pressure, with any complex in a steady state. An error of 10 kJ/mol changes one eightfold at 300 °C. The shared entropies' error can be tenfold too, and isn't in the spread."}, "known_errors": ["Against measurements on small molecules, ωB97M-V missed three of our five marks. Its reaction enthalpies are off by 7 kJ/mol on average (8%) in 27 cases with no transition metal, which passed, and by 20 (24%) in 14 with one, which missed. Its 16 rates of abstraction are off threefold on average, which passed. Its 12 other rates are off twentyfold, and their changes between like cases by 106%, which missed. The worst are its only two of transition metals: Ti(NMe2)4 with NH3 is ten million times too slow, for no known reason, and Fe(CO)4 with H2, which changes spin, 20,000 times too fast. Its 20 activation energies are off by 7 kJ/mol (42%), which missed. In that order CCSD(T), which lacks that Ti case, is off by 6%, 16%, elevenfold, eightfold and 21%. Four more cases have no calculated rate. Nearly all the rates are of silanes and germanes, and none is of Mo, W, Ru, Rh or Ir, nor of an exchange between centres, a silylation, an addition to an oxo or a transfer of O.", "In 47 random cases with a rate, most of them small, a separate search from other random starts gave one over ten times higher in 1 (2%), by 300,000 times, and over ten times lower in 2.", "DFT refines only the potential's lowest saddle for a stage, unless that fails. "], "molecules": {"Ta(CH3O)5": {"spin": "singlet", "reacting_bonds": ["Ta–O 1.92 Å, order 1.05"], "charges_e": ["Ta +0.87"], "dipole_D": 1.15, "symmetry_number": 1}, "SiH4": {"spin": "singlet", "reacting_bonds": ["H–Si 1.48 Å, order 0.96"], "dipole_D": 0.0, "symmetry_number": 12}, "Ta(CH3O)4(SiH3)": {"spin": "singlet", "reacting_bonds": ["Ta–Si 2.63 Å, order 0.97"], "charges_e": ["Ta +0.72"], "dipole_D": 2.35, "symmetry_number": 1}, "CH3OH": {"spin": "singlet", "reacting_bonds": ["H–O 0.96 Å, order 0.98"], "dipole_D": 1.78, "symmetry_number": 1}}, "reaction_enthalpy_at_298_K_kJ_mol": {"ωB97M-V": 129.6, "PW6B95-D3(BJ)": 121.4, "PBE0-D3(BJ)": 112.6, "r²SCAN-D4": 130.5, "range": "17.9 kJ/mol, 14% of their mean size", "signs": "agree"}, "of_which_zero_point_kJ_mol": 7.4, "reaction_entropy_at_298_K_J_mol_K": 25.8, "ωB97M-V_reaction_free_energy_at_1_bar_kJ_mol": {"100 °C": 120.0, "200 °C": 117.4, "300 °C": 114.8, "400 °C": 112.2}, "paths": [{"whole_spin": "singlet", "tries": 176, "path": "The lowest found. A lower one may exist.", "stages": [{"imaginary_mode_cm-1": "1177i", "enthalpy_over_the_free_reactants_at_298_K_kJ_mol": {"ωB97M-V": 131.8, "PW6B95-D3(BJ)": 124.2, "PBE0-D3(BJ)": 111.5, "r²SCAN-D4": 113.4, "range": "20.3 kJ/mol, 17% of their mean size", "signs": "agree"}, "of_which_zero_point_kJ_mol": 0.3, "entropy_at_298_K_J_mol_K": -150.8, "parting": ["Ta–O 2.15 Å, order 0.50", "H–Si 1.87 Å, order 0.38"], "forming": ["Ta–Si 2.94 Å, order 0.49", "H–O 1.22 Å, order 0.43"], "other_bonds_between_the_two": ["Ta–H 2.11 Å, order 0.15"], "charge_on_the_first_reactants_atoms_e": 0.11, "structure_Å": "Ta 0.00 0.00 0.00; C -1.40 2.84 -0.07; H -0.45 3.24 0.32; H -2.09 2.70 0.78; H -1.84 3.57 -0.76; O -1.19 1.62 -0.76; C 2.65 0.49 -1.46; H 2.15 0.08 -2.36; H 3.09 1.47 -1.71; H 3.47 -0.20 -1.17; O 1.74 0.63 -0.40; C -0.77 1.21 2.89; H -0.46 2.24 3.15; H -0.47 0.54 3.71; H -1.87 1.18 2.79; O -0.15 0.82 1.70; C -0.01 -3.08 0.26; H 0.88 -3.70 0.50; H -0.88 -3.49 0.79; H -0.20 -3.12 -0.83; O 0.22 -1.76 0.67; C -1.20 -0.59 -2.87; H -2.15 -1.10 -2.65; H -1.41 0.46 -3.12; H -0.72 -1.08 -3.73; O -0.35 -0.66 -1.75; Si -2.83 -0.69 0.44; H -2.64 -1.16 1.84; H -3.00 -1.92 -0.40; H -1.94 0.76 -0.33; H -4.16 -0.01 0.42"}], "lowest_complexes_found": [{"what": "the products' complex", "enthalpy_over_the_free_reactants_at_298_K_kJ_mol": {"ωB97M-V": 76.1, "PW6B95-D3(BJ)": 73.6, "PBE0-D3(BJ)": 66.2, "r²SCAN-D4": 79.4, "range": "13.2 kJ/mol, 18% of their mean size", "signs": "agree"}, "entropy_at_298_K_J_mol_K": -140.1, "parting": ["Ta–O 2.36 Å, order 0.30", "H–Si 2.58 Å, order 0.03"], "forming": ["Ta–Si 2.70 Å, order 0.87", "H–O 0.97 Å, order 0.91"], "charge_on_the_first_reactants_atoms_e": 0.07}]}], "rates": {"°C": [100, 200, 300, 400], "log10_rate_constant_cm3_per_molecule_and_s": {"ωB97M-V": [-32.6, -28.5, -25.9, -24.0], "PW6B95-D3(BJ)": [-31.5, -27.7, -25.2, -23.4], "PBE0-D3(BJ)": [-29.9, -26.5, -24.1, -22.5], "r²SCAN-D4": [-30.2, -26.6, -24.3, -22.6], "range": [2.7, 2.0, 1.8, 1.5]}, "ωB97M-V_log10_chance_per_collision": [-23.2, -19.2, -16.6, -14.7], "ωB97M-V_limited_at_300_°C_by": "a saddle", "ωB97M-V_tunnelling_factor_at_the_highest_saddle": [1.5, 1.3, 1.2, 1.1]}, "run_times": ["search over shapes, conformers and spins, with the learned potential OrbMol-v2, 2 runs (25 to 26 atoms): 108 to 218 s each on 16 vCPUs (AMD EPYC).", "ωB97X-D3(BJ) relaxations and vibrations, and single points in four functionals, in PySCF, 2 runs (25 to 26 atoms): 1,945 to 2,160 s each on 16 vCPUs (AMD EPYC).", "search over shapes, conformers and spins, with the learned potential OrbMol-v2, 2 runs (5 to 6 atoms): 12 to 13 s each on 4 vCPUs (AMD EPYC, Intel Xeon).", "ωB97X-D3(BJ) relaxations and vibrations, and single points in four functionals, in PySCF, 2 runs (5 to 6 atoms): 24 to 31 s each on 4 vCPUs (AMD EPYC).", "search for a reaction's path, with the learned potential OrbMol-v2, 2 runs (31 atoms): 1,886 to 1,887 s each on 16 vCPUs (AMD EPYC).", "ωB97X-D3(BJ) saddle search and vibrations, and single points in four functionals, in PySCF (31 atoms): 3,914 s on 16 vCPUs (AMD EPYC).", "ωB97X-D3(BJ) relaxation of a complex, its vibrations, and single points in four functionals, in PySCF (31 atoms): 4,112 s on 16 vCPUs (AMD EPYC)."]}